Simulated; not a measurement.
{"formula": "RaSr2P2", "space_group": "P-3m1", "property": "orbital make-up of the electronic states", "method": {"name": "r²SCAN+rVV10, with Löwdin's projections of the states", "program": "our DFT code", "known_error": "In our tests on 61 crystals, our DFT code and VASP agreed within 0.05 eV on a centre and 1 point on a share nine times in ten, but another choice of orbitals often changes a share by 10 to 60% of itself, and typically moves a centre by 0.1 eV, or by 0.3 for an early metal's d and 0.7 for a metal's p."}, "notes": ["Our DFT code projects the states on free atoms' orbitals, made orthogonal by Löwdin's method, and our own script averages over energy, so counts and shares are approximate.", "A shell's centre is the mean energy of the middle 80% of its filled states, over all its element's atoms, and its marks are the means around their 10% and 90% points. Its count includes its share of the bonds, so a formally empty shell has one too.", "Energies are from the valence-band top, and states are counted down to −17 eV. A shell may have gaps between its marks, so its centre is a mean and needn't be a level. Weight in a distant band can pull a mark far out, and the centre too.", "The shares of the highest filled and the lowest empty state are means over any states that are degenerate with them. Those within 0.3 eV can differ, since a flatter band nearby can outweigh that state.", "The rest of the states lies in shells that aren't named, such as most elements' outer s, or in no orbital, as between the atoms. Most metals' empty p shells aren't projected on, so their neighbours' counts and shares take in part of that weight.", "The empty d shells of Ra and Sr are projected on for the shares, and not for the counts.", "The d shells of Ra and Sr are wide enough to take in part of the neighbours' states, so their weight in the filled states can be too high.", "The values leave out spin–orbit coupling.", "The remaining notes are on the crystal's structure and ground state.", "Nearly all the compounds of Ra from which the hull is built are copies of like elements' compounds, so a missing competing phase is likelier than usual.", "The gap in r²SCAN+rVV10 is typically 20 to 30% too narrow, by our tests."], "structure": {"cell": {"a": 5.024, "c": 8.044}, "sites": [["Ra", "1a", 0, 0, 0], ["Sr", "2d", "1/3", "2/3", 0.3556], ["P", "2d", "1/3", "2/3", 0.7481]], "relaxed_in": "r²SCAN+rVV10", "starting_structure": "a guess, made by putting other elements into another crystal's structure, with its cell estimated from like compounds, by learned potentials and a fit to DFT's volumes"}, "values": {"filled_shells": {"P 3p": {"electrons_per_atom": 5.0, "centre_eV": -0.61, "lower_mark_eV": -1.4, "upper_mark_eV": -0.2}}, "shares_within_0.3_eV_of_the_valence_band_top_percent": {"P 3p": 79, "Sr 4d": 12, "Ra 6d": 4, "the rest": 5}, "shares_within_0.3_eV_of_the_conduction_band_bottom_percent": {"Sr 4d": 50, "Ra 6d": 41, "P 3p": 3, "the rest": 6}, "shares_of_the_highest_filled_state_percent": {"P 3p": 90, "Sr 4d": 4, "the rest": 5}, "shares_of_the_lowest_empty_state_percent": {"Ra 6d": 58, "Sr 4d": 35, "the rest": 6}}, "ground_state": {"method": "r²SCAN+rVV10", "program": "our DFT code", "energy_above_hull_meV_per_atom": 0, "magnetic_order": "none"}, "run_times": {"this_property": ["Our DFT code, r²SCAN+rVV10 single point with density of states, 2 runs (5 atoms, 108 k-points, 1,183-point k-mesh for the density of states): 9 to 16 s each on 16 vCPUs.", "Of these, the runs added for the analysis of the shells (methods run: r²SCAN+rVV10) used 4.3 vCPU-minutes.", "Of these, the runs added for the analysis of the band edges (methods run: r²SCAN+rVV10) used 2.4 vCPU-minutes.", "A calculation may also rest on runs that weren't added for it."]}}